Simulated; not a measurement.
{"property": "segregation of a dopant, solute or vacancy to a planar fault", "host": "Cu", "host_structure": "fcc", "fault": "top of the slip by 1/2[1 -1 0] on (1 1 0)", "guest": "Te on a site of Cu", "series": ["Guests on sites of Cu at the top of the slip by 1/2[1 -1 0] on (1 1 0) in fcc Cu"], "definition": "A segregation energy is that of the cell with the guest at a site, less that with it at the reference, 10.8 Å from the fault's middle. A negative one means that the fault binds the guest. The crystal has slipped by 0.50 of the vector, where its energy is highest, so a negative one lowers the barrier to slip.", "method": "r²SCAN, with plane waves and PAW, in a fixed periodic cell of 136 sites, in which the faults lie 22 Å apart and the guest 8.8 Å from its images. The learned potential PET-MAD, which knows no charge, relaxed 15 starts, with the guest or its neighbours pushed off each site. r²SCAN relaxed every atom, from each ideal site, keeping each start's symmetry, with each atomic plane's centre held sideways. The plane waves faded out smoothly about a cutoff of 450 eV, with Gaussian smearing of 0.2 eV, and energies are taken to zero width. It was relaxed on 4×4×1 k-points, and its energy is on 7×7×2. The DFT code's search for lower electronic states ran on each final structure, on the coarser mesh, and included magnetic ones. PBEsol and RPBE repeated the main sites as single points on r²SCAN's structures, at 360 and 360 eV. The structures were scaled by 0.997 for PBEsol and 1.027 for RPBE, which brings the pure host to that functional's own volume. There is no spin–orbit coupling, and no vibration or temperature. Neighbours are listed out to 3.08 Å, or to 1.22 times the nearest one's distance if that is more.", "known_errors": "These segregation energies haven't been checked against measurements. Wider or longer cells, or denser k-meshes, moved the energies of ten substitutional solutes in nonmagnetic elemental metals by 0.005 eV (5%) on average, and at most by 0.02. Larger cells weren't tried in compounds. A search with three times the starts and no symmetry changed one of 13 cases drawn at random, none of them an interstitial, by over 0.01 eV. That was Ni in TiN, by 0.06, which can leave its site in several directions. A metal's expansion is an estimate, corrected by the finer mesh's stress and a guessed stiffness, and can differ by 0.05 Å from its relaxed structure's.", "segregation_energy_on_the_site_nearest_the_fault's_middle_eV": {"r2SCAN": -0.398, "PBEsol": -0.397, "RPBE": -0.359}, "agreement": "The methods agree on the sign. They span 0.039, or 10% of their mean size.", "sites": [{"height_ang": -0.75, "segregation_energy_eV": {"r2SCAN": -0.398, "PBEsol": -0.397, "RPBE": -0.359}, "r2SCAN": {"without_the_guest": {"neighbours_ang": "2 Cu at 2.328, 1 Cu at 2.465, 4 Cu at 2.476, 2 Cu at 2.528, 2 Cu at 2.932", "bader_charge_e": -0.02}, "neighbours_ang": "2 Cu at 2.469, 4 Cu at 2.610, 1 Cu at 2.651, 2 Cu at 2.664, 2 Cu at 3.005", "move_off_the_site_ang": 0.06, "bader_charge_e": -0.1, "segregation_on_the_coarser_mesh_eV": -0.436}}, {"height_ang": -1.9, "segregation_energy_eV": {"r2SCAN": -0.211, "PBEsol": -0.215, "RPBE": -0.176}, "r2SCAN": {"without_the_guest": {"neighbours_ang": "4 Cu at 2.476, 2 Cu at 2.528, 4 Cu at 2.551, 1 Cu at 2.557, 2 Cu at 2.932", "bader_charge_e": 0.01}, "neighbours_ang": "4 Cu at 2.593, 2 Cu at 2.635, 2 Cu at 2.669, 2 Cu at 2.676, 1 Cu at 2.722, 2 Cu at 2.944", "move_off_the_site_ang": 0.08, "bader_charge_e": -0.14, "segregation_on_the_coarser_mesh_eV": -0.251}}, {"height_ang": -3.21, "segregation_energy_eV": {"r2SCAN": -0.072}, "r2SCAN": {"without_the_guest": {"neighbours_ang": "1 Cu at 2.465, 1 Cu at 2.514, 4 Cu at 2.520, 2 Cu at 2.528, 4 Cu at 2.551", "bader_charge_e": 0.0}, "neighbours_ang": "1 Cu at 2.616, 2 Cu at 2.623, 4 Cu at 2.636, 4 Cu at 2.645, 1 Cu at 2.668", "move_off_the_site_ang": 0.04, "bader_charge_e": -0.14, "segregation_on_the_coarser_mesh_eV": -0.115}}, {"height_ang": -9.52, "segregation_energy_eV": {"r2SCAN": -0.017}, "r2SCAN": {"without_the_guest": {"neighbours_ang": "12 Cu at 2.529", "bader_charge_e": 0.0}, "neighbours_ang": "2 Cu at 2.625, 8 Cu at 2.632, 2 Cu at 2.655", "move_off_the_site_ang": 0.0, "bader_charge_e": -0.15, "segregation_on_the_coarser_mesh_eV": -0.039}}, {"height_ang": 10.78, "role": "the reference", "stands_at_eV": 0.0, "r2SCAN": {"without_the_guest": {"neighbours_ang": "12 Cu at 2.529", "bader_charge_e": 0.0}, "neighbours_ang": "2 Cu at 2.625, 8 Cu at 2.633, 2 Cu at 2.654", "move_off_the_site_ang": 0.0, "bader_charge_e": -0.15}}], "relaxation_volume_at_the_reference_from_the_cell's_pressure_r2SCAN_ang3": 13.1, "clean_fault_r2SCAN": {"energy_mJ_per_m2": 772, "expansion_along_the_normal_ang": 0.07, "volume_for_each_site_ang3": 11.47}, "perfect_crystal_r2SCAN": {"space_group": "Fm-3m (225)", "unstrained_cell_to_which_the_indices_refer": {"a_ang": 3.576, "b_ang": 3.576, "c_ang": 3.576, "alpha": 90.0, "beta": 90.0, "gamma": 90.0}, "bulk_modulus_at_fixed_shape_and_sites_GPa": 162}, "structures_r2SCAN": {"about": "The atoms are those nearest the guest, in Å from it, with z along the fault's normal.", "cell_ang": [[5.057, -7.151, 0.0], [5.057, 7.151, 0.0], [0.0, -1.788, 21.56]], "at_a_height_of_-0.75_ang": ["Te 0.000 0.000 0.000", "Cu 0.000 1.873 1.608", "Cu 0.000 -1.870 1.611", "Cu 1.323 1.820 -1.321", "Cu -1.323 1.820 -1.321", "Cu -1.323 -1.821 -1.323", "Cu 1.323 -1.821 -1.323", "Cu 0.000 -0.003 -2.651", "Cu 2.662 0.000 -0.080", "Cu -2.662 0.000 -0.080", "Cu 1.279 0.003 2.719", "Cu -1.279 0.003 2.719", "Cu -2.529 -1.792 1.465", "Cu 2.529 -1.792 1.465", "Cu 2.530 1.793 1.465", "Cu -2.530 1.793 1.465", "Cu 0.000 -3.528 -0.075", "Cu 0.000 3.530 -0.077", "Cu 2.556 0.001 -2.573", "Cu -2.556 0.001 -2.573", "Cu 2.526 3.577 -0.056", "Cu -2.526 3.577 -0.056", "Cu 0.000 3.559 -2.569", "Cu 0.000 -3.560 -2.569", "Cu 0.000 -1.797 4.006", "Cu 0.000 1.804 4.004", "Cu 3.816 1.824 -1.242", "Cu -3.816 1.824 -1.242", "Cu 1.271 1.791 -3.832", "Cu -1.271 1.791 -3.832"], "at_the_reference": ["Te 0.000 0.000 0.000", "Cu 2.625 0.000 0.000", "Cu -2.625 0.000 0.000", "Cu 1.311 -1.853 1.333", "Cu 1.311 1.853 -1.333", "Cu -1.311 -1.853 1.333", "Cu -1.311 1.853 -1.333", "Cu 1.311 -1.854 -1.336", "Cu 1.311 1.854 1.336", "Cu -1.311 -1.854 -1.336", "Cu -1.311 1.854 1.336", "Cu 0.000 -0.002 -2.654", "Cu 0.000 0.002 2.654", "Cu 0.000 3.588 0.001", "Cu 0.000 -3.588 -0.001", "Cu 2.546 0.000 -2.571", "Cu 2.546 0.000 2.571", "Cu -2.546 0.000 -2.571", "Cu -2.546 0.000 2.571", "Cu -2.528 -3.576 0.000", "Cu -2.528 3.576 0.000", "Cu 3.803 -1.800 1.281", "Cu 3.803 1.800 -1.281", "Cu -3.803 -1.800 1.281", "Cu -3.803 1.800 -1.281", "Cu 0.000 -3.582 2.566", "Cu 0.000 3.582 -2.566", "Cu 0.000 3.584 2.566", "Cu 0.000 -3.584 -2.566", "Cu 1.267 -1.793 3.843"]}, "run_times": ["r²SCAN relaxation of the perfect crystal, in the DFT code (1 atoms): 12 s on 8 vCPUs (AMD EPYC).", "r²SCAN single points of the perfect crystal, in the DFT code (17 atoms): 338 s on 8 vCPUs (AMD EPYC).", "r²SCAN relaxations and single points along a slip, in the DFT code (17 atoms): 1,095 s on 16 vCPUs (AMD EPYC).", "a search of a guest's sites and forms on the learned potential PET-MAD (136 atoms): 65 s on 16 vCPUs (AMD EPYC).", "r²SCAN runs of the wide cell without a guest, in the DFT code, 2 runs (136 atoms): 215 to 1,100 s each on 16 vCPUs (Intel Xeon, Intel Xeon 6975P-C).", "r²SCAN relaxation and single point of a guest at one site, in the DFT code, 5 runs (136 atoms): 2,230 to 5,150 s each on 16 vCPUs (AMD EPYC 9755, Intel Xeon, Intel Xeon 6975P-C).", "PBEsol search for the perfect crystal's volume, in the DFT code (1 atoms): 4 s on 8 vCPUs (AMD EPYC).", "PBEsol single points on r²SCAN's structures, in the DFT code, 3 runs (136 atoms): 835 to 1,194 s each on 16 vCPUs (Intel Xeon 6975P-C, Intel Xeon Platinum 8488C).", "RPBE search for the perfect crystal's volume, in the DFT code (1 atoms): 6 s on 8 vCPUs (AMD EPYC).", "RPBE single points on r²SCAN's structures, in the DFT code, 3 runs (136 atoms): 471 to 969 s each on 16 vCPUs (AMD EPYC, Intel Xeon, Intel Xeon 6975P-C)."]}